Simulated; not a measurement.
{"series": "Core-level shifts of the host's atoms around a guest on a site of Zr next to Y on a site of Zr in monoclinic ZrO₂", "what_changes": "the guest and the charge, and with them at times the shape or the kind of site", "about": "These values are gathered from the members' own records, and the series may have further members that aren't given here. A pair of members is compared in the methods that have both. The methods disagree on it if two put it in opposite orders, each by more than any stated margin, and it's otherwise too close to tell if one is within that margin. Signs are counted likewise. A percentage is null where the mean size is within the margin. Agreement between methods doesn't show that they're right.", "quantities": [{"quantity": "the O 1s shift of any O that is bonded to H, or else of the defect's own O, or else of the one whose bonds it changes most, or if our count of bonds finds none, of the one within 5.5 Å that has the largest initial-state shift, against its own site in the perfect crystal (or, if it's on none, the mean of the sites), in eV", "methods_and_checks": ["Each is a ΔSCF shift in VASP, with a whole core hole, on r²SCAN's structure in a cell of 144 sites, and is positive for a higher binding energy. A small v is a vacancy. This method missed its lab check: r²SCAN's shifts of hosts' atoms were a mean 56% off those measured for the same bonds at surfaces, at interfaces and in films, mostly too large at charged defects and too small at neutral ones, and its shifts of guests were 89% off. That of Si–H in silicon had the wrong sign, and no metal's line was checked."], "members": [{"member": "Al_Zr–Y_Zr(-2)", "note": "The O is on or near a site of its own, 1.9 Å from the nearest part of the defect, and has 1 Al at 1.87 Å, 1 Zr at 2.08 Å and 1 Y at 2.25 Å.", "r²SCAN": -0.82, "HSE06": -0.88, "PBEsol": -0.8}, {"member": "Ga_Zr–Y_Zr(-2)", "note": "The O is on or near a site of its own, 1.9 Å from the nearest part of the defect, and has 1 Ga at 1.91 Å, 1 Zr at 2.08 Å and 1 Y at 2.22 Å.", "r²SCAN": -0.74, "HSE06": -0.79, "PBEsol": -0.72}, {"member": "Ge_Zr–Y_Zr(-1)", "note": "The O is on or near a site of its own, 1.8 Å from the nearest part of the defect, and has 1 Ge at 1.85 Å, 1 Zr at 2.15 Å and 1 Y at 2.29 Å.", "r²SCAN": -0.16, "HSE06": -0.18, "PBEsol": -0.17}, {"member": "Hf_Zr–Y_Zr(-1)", "note": "The O is on or near a site of its own, 2.2 Å from the nearest part of the defect, and has 2 Zr at 2.14 to 2.22 Å, 1 Hf at 2.18 Å and 1 Y at 2.25 Å.", "r²SCAN": -0.27, "HSE06": -0.29, "PBEsol": -0.26}, {"member": "La_Zr–Y_Zr(0)", "note": "The O is on or near a site of its own, 2.2 Å from the nearest part of the defect, and has 1 O at 1.50 Å, 2 Zr at 2.13 to 2.82 Å, 1 Y at 2.20 Å and 1 La at 2.57 Å. With the hole the lowest empty level lies only 0.06 eV in r²SCAN above the highest filled one, at this k-point, and the far atoms feel only part of the charge that they do of a hole in the perfect crystal (52% in r²SCAN). So some charge may have fallen towards that hole, or another final state may lie close by, and this shift is less sure.", "r²SCAN": 3.1, "HSE06": 3.5}, {"member": "Mg_Zr–Y_Zr(-1)", "note": "The O is on or near a site of its own, 2.1 Å from the nearest part of the defect, and has 1 O at 1.49 Å, 1 Mg at 2.07 Å, 1 Zr at 2.23 Å and 1 Y at 2.86 Å. With the hole the lowest empty level lies only 0.17 eV in PBEsol above the highest filled one, at this k-point. So some charge may have fallen towards that hole, or another final state may lie close by, and this shift is less sure.", "r²SCAN": 2.1, "HSE06": 2.21, "PBEsol": 1.94}, {"member": "Nb_Zr–Y_Zr(0)", "note": "The O is on or near a site of its own, 1.9 Å from the nearest part of the defect, and has 1 Nb at 1.89 Å, 1 Zr at 2.20 Å and 1 Y at 2.24 Å. Another O's initial-state shift in r²SCAN is the other way, -0.28 eV against this one's +0.31.", "r²SCAN": 0.18, "HSE06": 0.19, "PBEsol": 0.16}, {"member": "Si_Zr–Y_Zr(-1)", "note": "The O is on or near a site of its own, 1.6 Å from the nearest part of the defect, and has 1 Si at 1.64 Å, 1 Zr at 2.25 Å and 1 Y at 2.35 Å.", "r²SCAN": 0.51, "HSE06": 0.5, "PBEsol": 0.44}, {"member": "Ta_Zr–Y_Zr(0)", "note": "The O is on or near a site of its own, 1.9 Å from the nearest part of the defect, and has 1 Ta at 1.91 Å, 1 Zr at 2.19 Å and 1 Y at 2.23 Å. Another O's initial-state shift in r²SCAN is the other way, -0.29 eV against this one's +0.12.", "r²SCAN": 0.12, "HSE06": 0.13, "PBEsol": 0.11}, {"member": "Ti_Zr–Y_Zr(-1)", "note": "The O is on or near a site of its own, 1.8 Å from the nearest part of the defect, and has 1 Ti at 1.82 Å, 1 Zr at 2.18 Å and 1 Y at 2.26 Å.", "r²SCAN": -0.12, "HSE06": -0.11, "PBEsol": -0.13}, {"member": "Y_Zr–Y_Zr(0)", "note": "The O is on or near a site of its own, 2.2 Å from the nearest part of the defect, and has 1 O at 1.49 Å, 1 Zr at 2.21 Å and 1 Y at 2.23 Å. With the hole the lowest empty level lies only 0.18 eV in PBEsol above the highest filled one, at this k-point, and the far atoms feel only part of the charge that they do of a hole in the perfect crystal (74% in PBEsol). So some charge may have fallen towards that hole, or another final state may lie close by, and this shift is less sure.", "r²SCAN": 2.5, "HSE06": 2.66, "PBEsol": 2.33}], "agreement": {"margin": 0.1, "all methods": {"on_each_member's_sign": {"agree": 11, "disagree": 0}, "on_each_pair's_order": {"agree": 51, "disagree": 0, "too_close_to_tell": 4}}, "HSE06 against r²SCAN": {"on_each_member's_sign": {"agree": 11, "disagree": 0}, "on_each_pair's_order": {"agree": 52, "disagree": 0, "too_close_to_tell": 3}, "mean_difference": 0.0491, "mean_absolute_difference_as_percent_of_the_mean_size": 8.1, "mean_absolute_difference_in_changes_between_members_as_percent_of_their_mean_size": 8.7}, "PBEsol against r²SCAN": {"on_each_member's_sign": {"agree": 10, "disagree": 0}, "on_each_pair's_order": {"agree": 41, "disagree": 0, "too_close_to_tell": 4}, "mean_difference": -0.04, "mean_absolute_difference_as_percent_of_the_mean_size": 6.6, "mean_absolute_difference_in_changes_between_members_as_percent_of_their_mean_size": 6.2}}}]}